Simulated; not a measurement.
{"property": "nucleation of a metal on a surface: a small cluster, flat against heaped", "metal": "Ag", "atoms": 3, "substrate": "monolayer MoS₂", "series": ["Ag clusters on monolayer MoS₂, by the number of atoms", "Clusters of 3 atoms on monolayer MoS₂, by the metal", "Clusters of 3 Ag atoms, by the substrate"], "slab": "It's one free-standing layer. Its cell has 48 atoms.", "method": "Plane-wave PAW DFT, with a dipole correction, a 2×2 k-mesh and 0.03 eV of Gaussian smearing, from which the energies are extrapolated to none. r²SCAN+rVV10 (cutoff 450 eV) chose the structures. PBEsol (420 eV) and rev-vdW-DF2 (420 eV) relaxed those again wherever they give a value, with no wider search. Each of these has its own lattice constant. In the DFT code each final energy had a search for lower electronic states with collinear spins, which doesn't try every magnetic order. There is no spin–orbit, zero-point or thermal term, and no vibrations were calculated. The free atom is in each method's lowest state, which needn't be the real atom's.", "search": "The learned potentials PET-MAD-S v1.6.0 and PET-OMat-S v1.0.0 (with D3) and a third one relaxed 370 random, grown and altered starts, and any that split or came within 4.3 Å of its periodic image was dropped. r²SCAN+rVV10 at 450 eV on a 1×1 k-mesh shifted off Γ began to relax 11 of their low structures, and went on with 8, of which 4 had the full settings. A potential also chose some of the relaxations' steps, but every structure here ends on DFT's own forces (at most 0.06 eV/Å, or 0.08 in the other relaxed methods).", "definitions": "A cluster is heaped if an atom sits on top of others, or stands over 1.2 Å above one and clearly further from the slab, so an upright one counts. Any other is called flat, and can be tilted, puckered or even three-dimensional. Either may be a saddle. One under which a bond of the slab has parted counts apart, as reacted. Reactions, alloying and defects weren't searched for. But for their difference, the energies are of the lower of flat and heaped, and a positive binding is a gain.", "known_errors": "This method missed our own marks against measurements. In r²SCAN+rVV10, dimers' binding on metals had a median error of 47% (0.09 eV; always guessing the measured median gives 34%), too strong in 6 of 14, with the right sign in 10 of 11 changes over 0.1 eV. Lone atoms' binding, nearly all on metals, had a median error of 26% (0.53 eV; always guessing the measured median gives 15%), too strong in 21 of 26, with the right sign in 48 of 62 changes over 0.1 eV. Whether the flat cluster of six is the lower gave the observed wetting in 50 of 59 pairs, and wrongly said 'wets' in 9 and 'does not wet' in 0, while guessing that metals alone are wetted gets 50. No nitride, silica or passivated face was among these. A search of twice the effort from another seed, on 25 random pairs of this sort, ended over 0.1 eV lower for 8 of 129 structures and as much higher for 1 (by at most 1.2 eV, or 11% of that one's binding against free atoms). It found 6 forms that the first hadn't, and missed 3. With a denser mesh (and a metal one layer thicker) or a wider sheet, the binding per atom of 12 clusters of four against free atoms moved by at most 0.09 eV (2%). Heaped less flat moved by at most 0.11 eV (10% of its mean size), but for one case whose new search missed the lowest heap, by 2.0 eV.", "doubts": ["Some of these results are doubtful; see the notes after them."], "energies_eV": {"heaped less flat, for the whole cluster (positive if flat is lower)": {"r²SCAN+rVV10": -0.25, "PBEsol": -0.34, "rev-vdW-DF2": -0.28}, "binding per atom, against lone adatoms": {"r²SCAN+rVV10": 0.72, "PBEsol": 0.74, "rev-vdW-DF2": 0.69}, "binding of the last atom, against a lone adatom": {"r²SCAN+rVV10": 1.14, "PBEsol": 1.14, "rev-vdW-DF2": 1.02}, "energy per atom over the bulk metal": {"r²SCAN+rVV10": 1.59, "PBEsol": 1.53, "rev-vdW-DF2": 1.37}, "binding per atom, against free atoms": {"r²SCAN+rVV10": 1.59, "PBEsol": 1.56, "rev-vdW-DF2": 1.4}}, "agreement_on_the_sign": {"heaped less flat, for the whole cluster (positive if flat is lower)": "all 3 methods agree", "binding per atom, against lone adatoms": "all 3 methods agree"}, "structures_in_r²SCAN+rVV10": {"surface_cell_ang": [[12.69, 0.0], [6.34, 10.99]], "flat": {"shape": "planar", "raised_atoms": 0, "distances_between_neighbours_ang": [2.62, 2.7, 2.72], "each_atom's_nearest_in_the_slab_ang": ["S 2.63", "S 2.58", "S 2.62"], "heights_over_the_clean_slab's_highest_atom_but_H_ang": [2.5, 2.38, 2.49], "largest_move_of_a_slab_atom_but_H_ang": 0.04, "bader_charge_e": 0.53, "atoms'_Hirshfeld_moments_muB": [0.1, 0.1, 0.1], "moment_of_the_cell_muB": 1.0, "highest_filled_and_lowest_empty_level_on_the_mesh_from_the_vacuum_eV": [-3.94, -3.79], "binding_within_the_cluster_lifted_off_and_frozen_eV": 2.86, "binding_of_that_frozen_cluster_to_the_slab_eV": 1.65, "distance_to_its_periodic_image_ang": 10.0, "atoms_from_its_middle_ang": ["Ag -1.30 -0.79 0.04", "Ag -0.01 1.58 -0.08", "Ag 1.31 -0.79 0.03"], "nearest_slab_atoms_ang": ["S 0.00 2.68 -2.41", "S 1.62 -0.08 -2.47", "S -1.62 -0.08 -2.47"]}, "heaped": {"shape": "planar", "raised_atoms": 1, "distances_between_neighbours_ang": [2.6, 2.65, 2.77], "each_atom's_nearest_in_the_slab_ang": ["S 2.48", "S 4.71", "S 2.68, S 2.82, S 2.85"], "heights_over_the_clean_slab's_highest_atom_but_H_ang": [2.27, 4.43, 2.12], "largest_move_of_a_slab_atom_but_H_ang": 0.06, "bader_charge_e": 0.48, "atoms'_Hirshfeld_moments_muB": [0.1, 0.0, 0.1], "moment_of_the_cell_muB": 1.0, "highest_filled_and_lowest_empty_level_on_the_mesh_from_the_vacuum_eV": [-3.67, -3.52], "binding_within_the_cluster_lifted_off_and_frozen_eV": 2.88, "binding_of_that_frozen_cluster_to_the_slab_eV": 1.88, "distance_to_its_periodic_image_ang": 10.4, "atoms_from_its_middle_ang": ["Ag -1.22 0.70 -0.67", "Ag 0.04 -0.02 1.49", "Ag 1.17 -0.68 -0.82"], "nearest_slab_atoms_ang": ["S -2.09 1.18 -2.94", "S 2.63 -1.55 -2.89", "S 1.09 1.17 -2.94", "S -0.50 -1.58 -2.94"]}}, "lone_adatom": {"binding_against_the_free_atom_eV": {"r²SCAN+rVV10": 0.86, "PBEsol": 0.82, "rev-vdW-DF2": 0.71}, "in_r²SCAN+rVV10": {"each_atom's_nearest_in_the_slab_ang": ["S 2.70, S 2.70, S 2.70"], "heights_over_the_clean_slab's_highest_atom_but_H_ang": [2.01], "largest_move_of_a_slab_atom_but_H_ang": 0.02, "bader_charge_e": 0.29, "atoms'_Hirshfeld_moments_muB": [0.4], "moment_of_the_cell_muB": 1.0, "highest_filled_and_lowest_empty_level_on_the_mesh_from_the_vacuum_eV": [-4.38, -4.04]}}, "free_atom's_unpaired_electrons": {"r²SCAN+rVV10": 1.0, "PBEsol": 1.0, "rev-vdW-DF2": 1.0, "HSE06+D3(BJ)": 1.0}, "bulk_metal_cohesive_energy_eV": {"r²SCAN+rVV10": 3.17, "PBEsol": 3.09, "rev-vdW-DF2": 2.77}, "clean_slab_in_r²SCAN+rVV10": {"band_edges_from_the_vacuum_on_a_3x3_mesh_through_Gamma_eV": [-6.16, -4.39]}, "other_runs": "Those of the lone adatom, the clean slab and the other references are in this pair's record of two atoms, and each smaller cluster's in its own.", "notes_on_the_results": {"doubts": ["The program questioned the state or energy of the heaped cluster in r²SCAN+rVV10 (unconfirmed_state)."]}, "run_times": ["relaxations with a learned potential, and not DFT, 4 runs (51 atoms): 1 to 14 s each on one shared H100.", "search for a cluster's structures on the learned potential PET-MAD-S v1.6.0 (51 atoms): 133 s on 8 vCPUs (Intel Xeon).", "search for a cluster's structures on the learned potential PET-OMat-S v1.0.0 (51 atoms): 133 s on 8 vCPUs (AMD EPYC).", "r²SCAN+rVV10 points of a first look at a cluster, in the DFT code, 6 runs (51 atoms): 53 to 107 s each on 8 vCPUs (AMD EPYC).", "r²SCAN+rVV10 points of a first look at a cluster (first steps chosen on PET-MAD-S v1.6.0, corrected to them), in the DFT code, 2 runs (51 atoms): 102 to 185 s each on 8 vCPUs (AMD EPYC, Intel Xeon).", "r²SCAN+rVV10 points of a first look at a cluster (first steps chosen on PET-OMat-S v1.0.0, corrected to them), in the DFT code, 3 runs (51 atoms): 62 to 129 s each on 8 vCPUs (AMD EPYC, Intel Xeon).", "r²SCAN+rVV10 points that relax a cluster, in the DFT code, 4 runs (51 atoms): 49 to 70 s each on 8 vCPUs (AMD EPYC).", "r²SCAN+rVV10 points that relax a cluster (first steps chosen on PET-MAD-S v1.6.0, corrected to them), in the DFT code, 2 runs (51 atoms): 79 to 185 s each on 8 vCPUs (AMD EPYC).", "r²SCAN+rVV10 points that relax a cluster (first steps chosen on PET-OMat-S v1.0.0, corrected to them), in the DFT code (51 atoms): 58 s on 8 vCPUs (AMD EPYC).", "r²SCAN+rVV10 points that relax a cluster, with the search for lower states, in the DFT code, 2 runs (51 atoms): 326 to 434 s each on 16 vCPUs (AMD EPYC, Intel Xeon).", "r²SCAN+rVV10 points that relax a cluster, with the search for lower states (first steps chosen on PET-MAD-S v1.6.0, corrected to them), in the DFT code (51 atoms): 492 s on 16 vCPUs (Intel Xeon).", "r²SCAN+rVV10 points that relax a cluster, with the search for lower states (first steps chosen on PET-OMat-S v1.0.0, corrected to them), in the DFT code (51 atoms): 337 s on 16 vCPUs (Intel Xeon).", "PBEsol points that relax a cluster, with the search for lower states, in the DFT code (51 atoms): 80 s on 16 vCPUs (AMD EPYC).", "rev-vdW-DF2 points that relax a cluster, with the search for lower states, in the DFT code (51 atoms): 147 s on 16 vCPUs (Intel Xeon).", "r²SCAN+rVV10 single points of a cluster lifted off its slab, with the search for lower states, in the DFT code, 2 runs (3 atoms): 92 to 121 s each on 8 vCPUs (Intel Xeon).", "PBEsol points that relax a cluster, with the search for lower states (first steps chosen on PET-MAD-S v1.6.0, corrected to them), in the DFT code (51 atoms): 110 s on 16 vCPUs (AMD EPYC).", "rev-vdW-DF2 points that relax a cluster, with the search for lower states (first steps chosen on PET-MAD-S v1.6.0, corrected to them), in the DFT code (51 atoms): 124 s on 16 vCPUs (AMD EPYC)."]}